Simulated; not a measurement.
{"material": "I4/mcm W₅Si₃(110) on P-3m1 ZrSe₂(0001)", "family": "metals on semiconductors and insulators", "design": {"substrate": "ZrSe2", "film": "W5Si3", "fit": 1}, "method": "One abrupt interface between two stoichiometric slabs in vacuum, at 0 K, with the film strained to the substrate. Indices are on the axes of each space group's standard setting. Each crystal was relaxed beforehand in r²SCAN+rVV10 in VASP. The learned potential PET-MAD ranked its faces and endings, and with D3 chose the arrangement, and but for magnetic metals and some other magnets set the film's thinning and inner displacements and each slab's far face, which DFT holds as they are. r²SCAN+rVV10 in our DFT code (PAW, 480 eV, dipole correction) relaxed up to 6 Å on each side of the interface, and the same atoms of each slab alone, for up to three pairs of endings. The values are those of the pair with the highest work of separation less the cost of its two cuts, which is the potential's less what the bare slabs gain in DFT. Band edges are those of the unstrained bulk crystals in HSE06, plus any spin–orbit shift from r²SCAN in VASP, lined up by the atoms' potentials in each slab's middle, and followed to the interface along any field there.", "check_against_measurements": {"summary": "The barriers were compared with published measurements on 249 pairs, whatever face was measured and with a pair's two barriers related by its measured gap, and were 0.45 eV off for electrons and 0.53 for holes (root mean square), with the largest misses on wide gaps. Their differences between two substrates under one metal beat predicting none, though for electrons only narrowly without the gaps of over 5 eV, but those between two metals on one substrate didn't: they were 0.44 eV off against 0.38, though 70% of those measured at 0.2 eV or more had the right sign. The works were compared with those of 62 pairs, mostly from liquid drops on ceramics or glass and then raised by 28% (the median by which the solid metals' calculated surface energies exceed their liquids' measured surface tensions), and were 0.76 J/m² too high on average, most of all on nitrides, SiC and diamond, and their differences were worse than predicting none (1.04 against 0.54 J/m²). The dipole is unchecked. Where two metals' barriers were calculated to differ by 0.65 eV or more, the measured difference was typically a third of that, so a ranking of metals is the calculation's, and may not hold in real contacts. The 25 electron barriers that were calculated at 0.6 eV or less, with 1.5 eV or more for holes, were 0.5 eV too low on average. About a fifth of the library was added after this comparison: most of its magnets, ordered alloys and semimetals, every crystal of over 24 atoms, and those with Pr, Nd or a noble gas. Eleven electron barriers with those metals, seven of them Cr's, were then 0.77 eV off, or 0.43 without Cr on BN, which was 2.2 eV too low. Three more were stopped unfinished.", "properties": {"electron barrier": {"bar": "missed, with an error in a change of substrate of 0.63 eV, against a bar of 0.40 and 1.31 for predicting no change", "least_change_taken_as_resolved": "0.65 eV"}, "hole barrier": {"bar": "missed, with an error in a change of substrate of 0.80 eV, against a bar of 0.40 and 1.71 for predicting no change", "least_change_taken_as_resolved": "0.8 eV"}}, "failed": {"a barrier's change between two metals on one substrate": "an error of 0.44 eV, against a bar of 0.40 and 0.38 for predicting no change", "work of separation": "an error in a change of 1.04 J/m², against a bar of 0.45 and 0.54 for predicting no change"}}, "known_limit": "Against measurements of liquid metals on crystals with a gap, this method's works of separation did worse than predicting no change. They are those of ideal, clean faces, and can be many times the measured ones, above all on diamond, SiC and nitrides.", "warnings": ["Nothing tests how far the two crystals would react in time, or whether this interface could be grown. Other faces, endings or oxygen contents can give very different values."], "caution": "Some of these results are doubtful; see the notes after them.", "substrate": {"formula": "ZrSe2", "space_group": "P-3m1", "lattice_lengths_A": [3.796, 3.796, 6.192], "face": "(0001)", "cells_in_the_ending": 1, "outer_planes_before_relaxing": "Se, Zr at 1.6 Å", "on_the_relaxed_bare_face": "each element's outermost atom lies at a depth of 0.0 Å for Se and 1.6 Å for Zr", "hse06_gap_eV": 0.85, "r2scan_rvv10_gap_without_spin_orbit_coupling_eV": 0.6, "spin_orbit_coupling_included": true, "bare_ionisation_energy_eV": 5.94, "bare_electron_affinity_eV": 5.1}, "film": {"formula": "W5Si3", "space_group": "I4/mcm", "lattice_lengths_A": [9.595, 9.595, 4.925], "face": "(110)", "cells_in_the_ending": 1, "outer_planes_before_relaxing": "W₂Si, W₂ at 1.0 Å, W₂Si₂ at 2.4 Å", "on_the_relaxed_bare_face": "each element's outermost atom lies at a depth of 0.0 Å for Si and 0.3 Å for W", "note": "The lattice lengths are the unstrained crystal's, and the bare levels the strained film's.", "bare_work_function_eV": 4.71}, "fit": "3 cells of W₅Si₃(110) on 8 of ZrSe₂(0001), with [1-1-3] along [5-4-10], in 99.8 Å² and 192 atoms; the film is strained by +2.8% and −3.1% in the plane and +0.5% along its normal", "values": {"electron_barrier_eV": 0.15, "hole_barrier_eV": 0.69, "work_of_separation_J_per_m2": 1.04, "shortest_distance_across_A": 2.55, "interface_dipole_eV": -0.54}, "standard_errors": {"electron_barrier_eV": 0.2, "hole_barrier_eV": 0.2, "interface_dipole_eV": 0.2}, "definitions": {"electron_barrier_eV": "The substrate's conduction edge less the Fermi level.", "hole_barrier_eV": "The Fermi level less the substrate's valence edge.", "work_of_separation_J_per_m2": "The energy to part the interface into two relaxed slabs, with the film still strained.", "shortest_distance_across_A": "The shortest distance between an atom of the substrate and one of the film.", "interface_dipole_eV": "How far joining raises the film's levels against the substrate's, from where a common vacuum level puts them.", "standard_errors": "Rough allowances for tied endings, a field in a slab, charge in r²SCAN's bands or a semimetal's gap on the k-mesh. They aren't statistical, and leave out the method's own error."}, "search": ["the learned potential PET-MAD, with D3's dispersion, relaxed 30 placings of 3 pairs of endings, and has a work of separation of 1.22 J/m² for this one", "ZrSe₂ ends, before relaxing and in one cell of its face, in Se, Zr at 1.6 Å", "W₅Si₃ ends, before relaxing and in one cell of its face, in W₂Si, W₂ at 1.0 Å, W₂Si₂ at 2.4 Å"], "other_endings": ["in the same DFT with W₅Si₃ ending in Si, W₂Si at 1.0 Å, W₂ at 2.0 Å (the cut goes through a plane of Si₂, and leaves it partly filled, with Si), which ranks 0.39 J/m² behind: electron barrier 0.14 eV, hole barrier 0.70 eV, dipole −0.28 eV and work of separation 0.65 J/m², with a bare work function of 4.96 eV for W₅Si₃ and Si–Se nearest across (its joined cell's furthest atom, of Zr, moved 0.49 Å; less sure, for charge in r²SCAN's own bands)", "in the same DFT with W₅Si₃ ending in Si₂, W₂Si at 1.0 Å, W₂ at 2.0 Å, which ranks 0.64 J/m² behind: electron barrier 0.19 eV, hole barrier 0.66 eV, dipole −0.49 eV and work of separation 0.44 J/m², with a bare work function of 4.79 eV for W₅Si₃ and Si–Se nearest across (its joined cell's furthest atom, of Zr, moved 0.19 Å; less sure, for charge in r²SCAN's own bands)"], "bonding": "shortest distance across 2.55 Å (W–Se, the film's atom first); contacts within 1.17 times their covalent radii and 0.7 Å of both atoms' shortest: W–Se 7.0 per nm² at 2.55–3.02 Å", "structure": {"cell_A": [[-1.898, 9.862, 0.0], [-9.49, -3.287, 0.0], [0.0, 0.0, 50.4]], "symbols": "Se Zr Se Se Zr Se Se Zr Se Se Zr Se Se Zr Se Se Zr Se Se Zr Se Se Zr Se Se Zr Se Se Zr Se Se Zr Se Se Zr Se Se Zr Se Se Zr Se Se Zr Se Se Zr Se Se Zr Se Se Zr Se Se Zr Se Se Zr Se Se Zr Se Se Zr Se Se Zr Se Se Zr Se Se Zr Se Se Zr Se Se Zr Se Se Zr Se Se Zr Se Se Zr Se Se Zr Se Se Zr Se Si Si W W Si W W W W Si Si W W Si W W Si Si W W Si W W W W Si Si W W Si W W Si Si W W Si W W W W Si Si W W Si W W Si Si W W Si W W W W Si Si W W Si W W Si Si W W Si W W W W Si Si W W Si W W Si Si W W Si W W W W Si Si W W Si W W", "substrate_atoms": 96, "positions_from_the_learned_potential_A": [[-5.69, 1.1, 6.9], [-7.6, -0.01, 8.46], [-7.59, 2.19, 10.02], [-5.69, 1.1, 13.04], [-7.59, -0.0, 14.6], [-7.59, 2.19, 16.17], [-5.69, 1.1, 19.23], [-7.59, -0.0, 20.8], [-7.59, 2.19, 22.36], [-5.72, 1.1, 25.39], [-7.64, 0.04, 27.0], [-7.75, 2.21, 28.58], [-7.59, 4.38, 6.9], [-9.49, 3.28, 8.46], [-9.49, 5.48, 10.02], [-7.59, 4.38, 13.04], [-9.49, 3.29, 14.6], [-9.49, 5.48, 16.17], [-7.59, 4.38, 19.23], [-9.49, 3.29, 20.8], [-9.49, 5.48, 22.36], [-7.59, 4.37, 25.33], [-9.55, 3.25, 26.76], [-9.52, 5.37, 28.51], [-1.9, 1.1, 6.9], [-3.8, -0.01, 8.46], [-3.8, 2.19, 10.02], [-1.9, 1.1, 13.04], [-3.8, -0.0, 14.6], [-3.8, 2.19, 16.17], [-1.9, 1.1, 19.23], [-3.8, -0.0, 20.8], [-3.8, 2.19, 22.36], [-1.88, 1.12, 25.32], [-3.76, 0.09, 26.87], [-3.71, 2.3, 28.51], [-3.79, 4.38, 6.9], [-5.7, 3.28, 8.46], [-5.7, 5.48, 10.02], [-3.8, 4.38, 13.04], [-5.69, 3.29, 14.6], [-5.69, 5.48, 16.17], [-3.8, 4.38, 19.23], [-5.69, 3.29, 20.8], [-5.69, 5.48, 22.36], [-3.89, 4.4, 25.31], [-5.75, 3.25, 26.9], [-5.74, 5.48, 28.52], [-5.69, 7.67, 6.9], [-7.6, 6.57, 8.46], [-5.7, -1.09, 10.02], [-5.69, 7.67, 13.04], [-7.59, 6.57, 14.6], [-5.69, -1.1, 16.17], [-5.69, 7.67, 19.23], [-7.59, 6.57, 20.8], [-5.69, -1.1, 22.36], [-5.74, 7.71, 25.4], [-7.65, 6.52, 26.88], [-5.58, -1.14, 28.5], [-7.59, -2.19, 6.9], [-1.9, 9.85, 8.46], [-9.49, -1.09, 10.02], [-7.59, -2.19, 13.04], [0.0, 0.0, 14.6], [-9.49, -1.1, 16.17], [-7.59, -2.19, 19.23], [0.0, 0.0, 20.8], [-9.49, -1.1, 22.36], [-7.59, -2.15, 25.39], [-9.48, -3.19, 26.91], [-9.58, -0.94, 28.58], [-9.49, 1.1, 6.9], [-1.9, 3.28, 8.46], [-1.9, 5.48, 10.02], [-9.49, 1.1, 13.04], [-1.9, 3.29, 14.6], [-1.9, 5.48, 16.17], [-9.49, 1.1, 19.23], [-1.9, 3.29, 20.8], [-1.9, 5.48, 22.36], [-9.42, 1.07, 25.26], [-1.89, 3.38, 26.76], [-1.91, 5.51, 28.37], [-1.9, 7.67, 6.9], [-3.8, 6.57, 8.46], [-3.8, 8.77, 10.02], [-1.9, 7.67, 13.04], [-3.8, 6.57, 14.6], [-3.8, 8.77, 16.17], [-1.9, 7.67, 19.23], [-3.8, 6.57, 20.8], [-3.8, 8.77, 22.36], [-1.94, 7.77, 25.31], [-3.78, 6.58, 26.8], [-3.81, 8.83, 28.52], [-3.57, -0.83, 43.5], [-6.73, 6.84, 43.5], [-9.48, -1.8, 42.38], [-9.05, 6.72, 42.39], [-7.05, -0.29, 42.44], [-5.07, -1.42, 41.44], [-9.03, 0.86, 41.44], [-10.85, 6.29, 40.02], [-7.68, -1.37, 40.01], [-0.75, 1.92, 40.05], [-8.29, 6.28, 40.05], [-9.06, 0.89, 38.67], [-5.03, -1.44, 38.66], [-7.05, -0.28, 37.77], [-9.07, 6.73, 37.66], [-9.46, -1.81, 37.66], [-6.73, 6.85, 36.64], [-3.57, -0.82, 36.64], [-8.21, 0.39, 35.62], [-5.9, -0.94, 35.64], [-8.32, -2.47, 35.54], [-8.19, 6.24, 34.6], [-0.84, 1.99, 34.59], [-7.69, -1.37, 33.3], [-10.82, 6.3, 33.3], [-8.96, 0.81, 33.19], [-5.15, -1.37, 33.27], [-0.85, 2.02, 31.83], [-8.16, 6.24, 31.91], [-8.3, -2.46, 30.96], [-5.99, -0.89, 31.0], [-8.22, 0.41, 30.83], [-1.04, 3.55, 43.5], [-2.31, 1.36, 43.5], [-6.94, 2.58, 42.38], [-4.62, 1.24, 42.39], [-4.52, 4.1, 42.44], [-2.54, 2.96, 41.44], [-6.5, 5.25, 41.44], [-6.42, 0.81, 40.02], [-5.15, 3.01, 40.01], [-7.71, 3.02, 40.05], [-3.86, 0.8, 40.05], [-6.53, 5.27, 38.67], [-2.5, 2.94, 38.66], [-4.52, 4.11, 37.77], [-4.64, 1.25, 37.66], [-6.93, 2.58, 37.66], [-2.31, 1.37, 36.64], [-1.04, 3.56, 36.64], [-5.66, 4.77, 35.64], [-3.36, 3.44, 35.63], [-5.79, 1.91, 35.55], [-3.77, 0.75, 34.6], [-7.8, 3.07, 34.6], [-5.14, 2.99, 33.31], [-6.43, 0.83, 33.3], [-6.44, 5.15, 33.29], [-2.59, 3.02, 33.25], [-7.84, 3.07, 31.84], [-3.76, 0.72, 31.91], [-5.78, 1.91, 30.96], [-3.43, 3.36, 30.97], [-5.6, 4.8, 31.0], [-7.99, 4.65, 43.5], [-9.26, 2.46, 43.5], [-4.41, 6.96, 42.38], [-2.09, 5.62, 42.39], [-1.99, 8.48, 42.44], [-9.5, 4.06, 41.44], [-2.07, -0.23, 41.44], [-3.89, 5.2, 40.02], [-2.62, 7.39, 40.01], [-5.18, 7.4, 40.05], [-1.33, 5.19, 40.05], [-2.1, -0.21, 38.67], [-9.46, 4.04, 38.66], [-1.99, 8.49, 37.77], [-2.11, 5.64, 37.66], [-4.4, 6.96, 37.66], [-9.26, 2.46, 36.64], [-8.0, 4.65, 36.64], [-3.13, 9.15, 35.64], [-10.33, 4.54, 35.63], [-3.25, 6.29, 35.54], [-1.23, 5.13, 34.58], [-5.26, 7.46, 34.61], [-2.63, 7.39, 33.29], [-3.88, 5.21, 33.29], [-1.95, -0.23, 33.28], [-9.59, 4.07, 33.26], [-5.26, 7.46, 31.92], [-1.24, 5.14, 31.85], [-3.26, 6.3, 30.92], [-10.29, 4.63, 30.98], [-3.13, 9.08, 31.0]], "relaxed_positions_A": [[-5.69, 1.1, 6.9], [-7.6, -0.01, 8.46], [-7.59, 2.19, 10.02], [-5.69, 1.1, 13.04], [-7.59, 0.0, 14.6], [-7.59, 2.19, 16.17], [-5.69, 1.1, 19.23], [-7.59, 0.0, 20.8], [-7.59, 2.19, 22.36], [-5.72, 1.09, 25.44], [-7.64, 0.04, 27.08], [-7.74, 2.23, 28.62], [-7.59, 4.38, 6.9], [-9.49, 3.28, 8.46], [-9.49, 5.48, 10.02], [-7.59, 4.38, 13.04], [-9.49, 3.29, 14.6], [-9.49, 5.48, 16.17], [-7.59, 4.38, 19.23], [-9.49, 3.29, 20.8], [-9.49, 5.48, 22.36], [-7.58, 4.39, 25.36], [-9.54, 3.26, 26.8], [-9.53, 5.35, 28.55], [-1.9, 1.1, 6.9], [-3.8, -0.01, 8.46], [-3.8, 2.19, 10.02], [-1.9, 1.1, 13.04], [-3.8, 0.0, 14.6], [-3.8, 2.19, 16.17], [-1.9, 1.1, 19.23], [-3.8, 0.0, 20.8], [-3.8, 2.19, 22.36], [-1.89, 1.1, 25.35], [-3.78, 0.08, 26.92], [-3.7, 2.31, 28.55], [-3.79, 4.38, 6.9], [-5.7, 3.28, 8.46], [-5.7, 5.48, 10.02], [-3.8, 4.38, 13.04], [-5.69, 3.29, 14.6], [-5.69, 5.48, 16.17], [-3.8, 4.38, 19.23], [-5.69, 3.29, 20.8], [-5.69, 5.48, 22.36], [-3.89, 4.39, 25.34], [-5.75, 3.26, 26.97], [-5.74, 5.48, 28.55], [-5.69, 7.67, 6.9], [-7.6, 6.57, 8.46], [-5.7, -1.09, 10.02], [-5.69, 7.67, 13.04], [-7.59, 6.57, 14.6], [-5.69, -1.1, 16.17], [-5.69, 7.67, 19.23], [-7.59, 6.57, 20.8], [-5.69, -1.1, 22.36], [-5.73, 7.7, 25.44], [-7.64, 6.54, 26.92], [-5.6, -1.14, 28.54], [-7.59, -2.19, 6.9], [-1.9, 9.85, 8.46], [-9.49, -1.09, 10.02], [-7.59, -2.19, 13.04], [0.0, 0.0, 14.6], [-9.49, -1.1, 16.17], [-7.59, -2.19, 19.23], [0.0, 0.0, 20.8], [-9.49, -1.1, 22.36], [-7.59, -2.15, 25.44], [-9.49, -3.2, 26.96], [-9.59, -0.97, 28.61], [-9.49, 1.1, 6.9], [-1.9, 3.28, 8.46], [-1.9, 5.48, 10.02], [-9.49, 1.1, 13.04], [-1.9, 3.29, 14.6], [-1.9, 5.48, 16.17], [-9.49, 1.1, 19.23], [-1.9, 3.29, 20.8], [-1.9, 5.48, 22.36], [-9.42, 1.07, 25.3], [-1.89, 3.36, 26.8], [-1.9, 5.49, 28.43], [-1.9, 7.67, 6.9], [-3.8, 6.57, 8.46], [-3.8, 8.77, 10.02], [-1.9, 7.67, 13.04], [-3.8, 6.57, 14.6], [-3.8, 8.77, 16.17], [-1.9, 7.67, 19.23], [-3.8, 6.57, 20.8], [-3.8, 8.77, 22.36], [-1.94, 7.76, 25.34], [-3.76, 6.56, 26.87], [-3.81, 8.83, 28.55], [-3.56, -0.83, 43.55], [-6.73, 6.84, 43.55], [-9.47, -1.8, 42.43], [-9.05, 6.72, 42.43], [-7.05, -0.29, 42.49], [-5.07, -1.42, 41.49], [-9.02, 0.86, 41.48], [-10.84, 6.29, 40.06], [-7.68, -1.37, 40.06], [-0.75, 1.92, 40.1], [-8.29, 6.28, 40.1], [-9.06, 0.88, 38.71], [-5.03, -1.44, 38.71], [-7.04, -0.28, 37.82], [-9.06, 6.73, 37.7], [-9.45, -1.81, 37.7], [-6.73, 6.84, 36.69], [-3.56, -0.83, 36.68], [-8.21, 0.39, 35.66], [-5.9, -0.94, 35.67], [-8.3, -2.47, 35.58], [-8.18, 6.25, 34.63], [-0.82, 1.96, 34.65], [-7.69, -1.38, 33.3], [-10.78, 6.27, 33.3], [-8.97, 0.82, 33.26], [-5.13, -1.38, 33.32], [-0.85, 2.0, 31.82], [-8.11, 6.24, 31.87], [-8.28, -2.47, 30.98], [-5.96, -0.9, 31.06], [-8.26, 0.44, 30.93], [-1.03, 3.55, 43.55], [-2.3, 1.36, 43.55], [-6.94, 2.58, 42.43], [-4.62, 1.24, 42.43], [-4.52, 4.09, 42.49], [-2.54, 2.96, 41.49], [-6.49, 5.24, 41.48], [-6.41, 0.81, 40.06], [-5.15, 3.01, 40.06], [-7.71, 3.02, 40.1], [-3.86, 0.8, 40.1], [-6.53, 5.27, 38.71], [-2.5, 2.94, 38.71], [-4.51, 4.1, 37.82], [-4.63, 1.25, 37.7], [-6.92, 2.57, 37.7], [-2.3, 1.36, 36.69], [-1.03, 3.56, 36.68], [-5.65, 4.77, 35.68], [-3.36, 3.42, 35.65], [-5.78, 1.91, 35.58], [-3.77, 0.73, 34.63], [-7.77, 3.07, 34.65], [-5.09, 2.97, 33.31], [-6.42, 0.83, 33.3], [-6.47, 5.09, 33.33], [-2.51, 3.09, 33.29], [-7.82, 3.08, 31.82], [-3.73, 0.67, 31.87], [-5.76, 1.88, 30.98], [-3.42, 3.34, 31.05], [-5.63, 4.83, 31.05], [-7.99, 4.65, 43.55], [-9.26, 2.46, 43.55], [-4.41, 6.96, 42.43], [-2.09, 5.62, 42.43], [-1.99, 8.48, 42.49], [-9.49, 4.06, 41.49], [-2.06, -0.24, 41.48], [-3.88, 5.19, 40.06], [-2.62, 7.39, 40.06], [-5.17, 7.4, 40.1], [-1.33, 5.18, 40.1], [-2.1, -0.21, 38.71], [-9.46, 4.04, 38.71], [-1.98, 8.49, 37.82], [-2.1, 5.63, 37.7], [-4.39, 6.96, 37.7], [-9.26, 2.46, 36.69], [-7.99, 4.65, 36.68], [-3.13, 9.14, 35.68], [-10.3, 4.54, 35.66], [-3.24, 6.29, 35.58], [-1.24, 5.14, 34.65], [-5.25, 7.45, 34.64], [-2.64, 7.39, 33.31], [-3.89, 5.22, 33.31], [-1.92, -0.17, 33.32], [-9.6, 3.98, 33.3], [-5.28, 7.47, 31.88], [-1.21, 5.12, 31.8], [-3.23, 6.28, 30.94], [-10.27, 4.64, 31.05], [-3.18, 9.08, 31.05]], "largest_force_eV_per_A": 0.027}, "notes_on_the_results": {"warnings": ["The Fermi level has reached r²SCAN's own conduction band, whose carriers hold it back, so the barriers are less sure. The edges are read just behind the relaxed atoms."]}, "run_times": ["structure search with the learned potential PET-MAD and D3 (192 atoms): 194 s on 16 vCPUs (Intel Xeon).", "r²SCAN+rVV10 potentials and edges of a bulk crystal in our DFT code (3 atoms): 6 s on 16 vCPUs (AMD EPYC).", "HSE06 band edges of a bulk crystal in our DFT code (3 atoms): 7 s on 16 vCPUs (AMD EPYC).", "r²SCAN+rVV10 relaxation of a slab in our DFT code, 7 runs (96 to 192 atoms): 65 to 1,215 s each on 16 vCPUs (AMD EPYC, Intel Xeon).", "r²SCAN+rVV10 single point of a slab in our DFT code, 3 runs (192 atoms): 359 to 779 s each on 60 vCPUs (AMD EPYC, Intel Xeon).", "r²SCAN+rVV10 single point of a slab in our DFT code, 4 runs (96 atoms): 98 to 382 s each on 16 vCPUs (AMD EPYC, Intel Xeon)."]}